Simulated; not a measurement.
{"title": "Ordered monolayers of R–COOH (R = octadecyl) on bare Co(0001)", "method": "Plane-wave PAW DFT in VASP 6.6.1, at 0 K with no vibrations. rev-vdW-DF2 relaxed the structures, and r²SCAN+rVV10, optB88-vdW and BEEF-vdW are single points on those. The three vdW-DFs use VASP's recommended PAW datasets at 500 eV, and r²SCAN+rVV10 harder ones at 600 eV. The single points have real-space projectors, a dipole correction and on a metal a finer mesh of k-points than the relaxations. Smearing is Gaussian, of 0.15 eV on a metal and otherwise 0.03, and energies are extrapolated to none. At each density, rigid molecules with extended chains were packed from random starts, the learned potential PET-MAD-S with D3 relaxed and varied the best of those, and DFT relaxed the lowest few. The free molecule is the lowest of up to four conformers, with its chain extended. The face is a ferromagnet, with collinear spins.", "known_errors": "This kind of calculation missed our marks against measured monolayers, each of which was compared at its measured density, or else at the one with the lowest energy per molecule. For 33 layers the change of work function was off by 0.5 to 0.6 eV (69 to 87%, by the functional), mostly too negative, which is about as poor as guessing one value. Only 8 of those were measured from a clean face, and there rev-vdW-DF2 was off by 0.4 eV (56%). The tilts of 22 were off by 23° (109%), mostly too large. The thicknesses of 13 were off by 18%, and the densities of 18 by 19%, both mostly too small. The energies are unchecked. A second, harder search of 55 random layers found a packing over 0.1 eV lower for 3 of them, by up to 0.3 eV (16%). It moved their changes of work function, which depend strongly on the packing, by about 0.14 eV (12%) on average, and by up to 1.6 eV. Finer k-points moved 16 layers' energies by at most 0.02 eV (0.3% on average). The layer is a perfect crystal with at most three molecules in its cell, on a flat face. So small a cell can space the heads unevenly, which overstates a layer's crowding. A real layer has disordered chains, domains and pinholes, and may rebuild the face, as thiolates do on Cu, Ag and Au by binding adatoms. The search started from the stated form of the head, with acidic protons free to move, so another form may be lower. No barrier to forming the layer, or to its falling apart, was calculated. The energies leave out the entropy that a gas loses on binding, and any solvent, so they don't by themselves say which density forms. ", "face": {"name": "bare Co(0001)", "made": "The slab was cut from the bulk crystal, with 4 atomic layers. The lowest 2 are held at the bulk's places. It keeps the lattice constants of r²SCAN+rVV10, and was relaxed again in each layer's own cell."}, "molecule": {"formula": "C₁₉H₃₈O₂", "smiles": "OC(=O)CCCCCCCCCCCCCCCCCC", "R": "octadecyl"}, "equation": "R–COOH → RCOO* + ½ H₂", "notation": "* marks what is on the face, and a negative energy is downhill from the clean face and the gas. A tilt is from the face's normal, and the thickness runs from the clean face's highest atom to each molecule's highest, both other than H, and is averaged over the cell's molecules. The change of work function is that of the vacuum level over the face, against that under the slab. The change of moment is the whole cell's spin less the clean slab's, and is uncertain by about 0.2 μB, a third of a thiolate's.", "layers": [{"molecules_per_nm²": 5.44, "area_per_molecule_Å²": 18.4, "molecules_in_the_cell": 2, "k_points": "5×10, and 4×7 in r²SCAN+rVV10", "energy_of_the_equation_per_molecule_eV": {"rev-vdW-DF2": -2.47, "r²SCAN+rVV10": -2.59, "optB88-vdW": -3.22, "BEEF-vdW": -1.7}, "energy_per_area_in_rev-vdW-DF2_eV_per_nm²": -13.4, "change_of_work_function_eV": {"rev-vdW-DF2": -1.58, "r²SCAN+rVV10": -1.61, "optB88-vdW": -1.5, "BEEF-vdW": -1.36}, "change_of_moment_per_molecule_μB": {"rev-vdW-DF2": 0.0, "r²SCAN+rVV10": 0.2, "optB88-vdW": -0.1, "BEEF-vdW": 0.0}, "work_function_of_the_clean_slab_eV": {"rev-vdW-DF2": 5.23, "r²SCAN+rVV10": 5.12, "optB88-vdW": 5.24, "BEEF-vdW": 5.14}, "tilt_of_each_tail_degrees": [24, 24], "thickness_Å": 23.7, "gauche_bonds_within_the_cell's_tails": 0, "each_molecule's_bonds_to_the_face_Å": ["O–Co 1.98, O–Co 1.99", "O–Co 1.95, O–Co 2.01"], "packings_relaxed_with_the_potential": 80, "DFT's_other_packings_above_it_eV_per_molecule": [0.07, 0.1]}, {"molecules_per_nm²": 4.76, "area_per_molecule_Å²": 21.0, "molecules_in_the_cell": 1, "k_points": "8×10, and 6×7 in r²SCAN+rVV10", "energy_of_the_equation_per_molecule_eV": {"rev-vdW-DF2": -2.48, "r²SCAN+rVV10": -2.55, "optB88-vdW": -3.22, "BEEF-vdW": -1.87}, "energy_per_area_in_rev-vdW-DF2_eV_per_nm²": -11.8, "change_of_work_function_eV": {"rev-vdW-DF2": -1.67, "r²SCAN+rVV10": -1.72, "optB88-vdW": -1.62, "BEEF-vdW": -1.48}, "change_of_moment_per_molecule_μB": {"rev-vdW-DF2": -0.1, "r²SCAN+rVV10": 0.2, "optB88-vdW": -0.1, "BEEF-vdW": 0.0}, "work_function_of_the_clean_slab_eV": {"rev-vdW-DF2": 5.23, "r²SCAN+rVV10": 5.12, "optB88-vdW": 5.25, "BEEF-vdW": 5.14}, "tilt_of_each_tail_degrees": [35], "thickness_Å": 21.6, "gauche_bonds_within_the_cell's_tails": 0, "each_molecule's_bonds_to_the_face_Å": ["O–Co 1.96, O–Co 1.98"], "packings_relaxed_with_the_potential": 80, "DFT's_other_packings_above_it_eV_per_molecule": [0.06, 0.08]}, {"molecules_per_nm²": 3.81, "area_per_molecule_Å²": 26.3, "molecules_in_the_cell": 1, "k_points": "7×10, and 5×7 in r²SCAN+rVV10", "energy_of_the_equation_per_molecule_eV": {"rev-vdW-DF2": -2.48, "r²SCAN+rVV10": -2.54, "optB88-vdW": -3.18, "BEEF-vdW": -2.03}, "energy_per_area_in_rev-vdW-DF2_eV_per_nm²": -9.4, "change_of_work_function_eV": {"rev-vdW-DF2": -1.41, "r²SCAN+rVV10": -1.48, "optB88-vdW": -1.36, "BEEF-vdW": -1.25}, "change_of_moment_per_molecule_μB": {"rev-vdW-DF2": -0.1, "r²SCAN+rVV10": 0.4, "optB88-vdW": -0.1, "BEEF-vdW": 0.0}, "work_function_of_the_clean_slab_eV": {"rev-vdW-DF2": 5.22, "r²SCAN+rVV10": 5.11, "optB88-vdW": 5.24, "BEEF-vdW": 5.13}, "tilt_of_each_tail_degrees": [47], "thickness_Å": 18.5, "gauche_bonds_within_the_cell's_tails": 0, "each_molecule's_bonds_to_the_face_Å": ["O–Co 1.97, O–Co 1.97"], "packings_relaxed_with_the_potential": 80, "DFT's_other_packings_above_it_eV_per_molecule": [0.06, 0.19]}], "between_the_densities": {"molecules_per_nm²_with_the_lowest_energy_per_molecule": {"rev-vdW-DF2": 3.81, "r²SCAN+rVV10": 5.44, "optB88-vdW": 5.44, "BEEF-vdW": 3.81}, "one_density_is_within_0.05_eV_of_the_lowest_in_every_method": false, "energy_of_each_added_molecule_eV": {"from 3.81 to 4.76 per nm²": {"rev-vdW-DF2": -2.5, "r²SCAN+rVV10": -2.6, "optB88-vdW": -3.4, "BEEF-vdW": -1.3}, "from 4.76 to 5.44 per nm²": {"rev-vdW-DF2": -2.4, "r²SCAN+rVV10": -2.8, "optB88-vdW": -3.2, "BEEF-vdW": -0.4}}, "note": "An added molecule's energy is a small difference between two layers, which magnifies their errors several times."}, "structure_of_one_layer": {"molecules_per_nm²": 4.76, "cell_Å": [[-4.927, 0.0, 0.0], [0.0, -4.267, 0.0], [0.0, 0.0, 48.0]], "atoms_Å": ["Co -3.69 -0.71 1.00 held", "Co -2.46 -1.42 3.00 held", "Co -3.68 -0.72 5.02", "Co -2.50 -1.42 7.05", "Co -1.23 -0.71 1.00 held", "Co 0.00 -1.42 3.00 held", "Co -1.25 -0.69 5.05", "Co -0.00 -1.42 6.91", "Co -2.46 -2.84 1.00 held", "Co -1.23 -3.56 3.00 held", "Co -2.45 -2.83 5.06", "Co -1.20 -3.55 7.04", "Co 0.00 -2.84 1.00 held", "Co -3.69 -3.56 3.00 held", "Co -0.01 -2.85 5.02", "Co -3.69 -3.56 6.91", "O -2.61 -1.66 9.02", "C -1.85 -2.51 9.60", "O -1.10 -3.34 8.98", "C -1.86 -2.58 11.10", "C -3.22 -3.02 11.66", "C -3.11 -3.39 13.14", "C -4.42 -3.83 13.79", "C -4.25 -4.31 15.23", "C -5.55 -4.72 15.91", "C -5.35 -5.25 17.33", "C -6.65 -5.65 18.02", "C -6.45 -6.20 19.43", "C -7.75 -6.59 20.13", "C -7.53 -7.15 21.54", "C -8.83 -7.54 22.24", "C -8.62 -8.11 23.64", "C -9.91 -8.50 24.35", "C -9.68 -9.06 25.76", "C -10.97 -9.45 26.48", "C -10.72 -9.99 27.89", "C -12.00 -10.40 28.62", "H -1.60 -1.58 11.51", "H -1.08 -3.29 11.41", "H -3.59 -3.89 11.08", "H -3.96 -2.21 11.51", "H -2.69 -2.54 13.71", "H -2.37 -4.21 13.25", "H -5.15 -2.99 13.77", "H -4.88 -4.64 13.19", "H -3.77 -3.50 15.83", "H -3.54 -5.16 15.25", "H -6.04 -5.51 15.30", "H -6.25 -3.87 15.92", "H -4.66 -6.11 17.31", "H -4.84 -4.47 17.94", "H -7.33 -4.78 18.06", "H -7.17 -6.41 17.41", "H -5.77 -7.07 19.39", "H -5.92 -5.44 20.05", "H -8.28 -7.34 19.51", "H -8.42 -5.71 20.18", "H -6.87 -8.03 21.49", "H -7.00 -6.40 22.15", "H -9.37 -8.29 21.62", "H -9.50 -6.66 22.30", "H -7.95 -8.99 23.58", "H -8.07 -7.36 24.26", "H -10.45 -9.25 23.74", "H -10.58 -7.62 24.41", "H -9.01 -9.94 25.70", "H -9.14 -8.31 26.36", "H -11.64 -8.58 26.53", "H -11.50 -10.22 25.89", "H -10.03 -10.85 27.84", "H -10.19 -9.22 28.49", "H -11.79 -10.80 29.62", "H -12.54 -11.18 28.05", "H -12.68 -9.55 28.74"]}, "run_times": ["rev-vdW-DF2 relaxation of a molecule in VASP, with the learned potential PET-MAD-S choosing the steps, 2 runs (59 atoms): 527 to 528 s each on 32 vCPUs (AMD EPYC).", "single points of a molecule in VASP, in rev-vdW-DF2, optB88-vdW, BEEF-vdW (59 atoms): 360 s on 32 vCPUs (Intel Xeon).", "single points of a molecule in VASP, in r²SCAN+rVV10 (59 atoms): 431 s on 32 vCPUs (AMD EPYC).", "rev-vdW-DF2 relaxation of a molecule in VASP, with the learned potential PET-MAD-S choosing the steps (2 atoms): 160 s on 8 vCPUs (AMD EPYC).", "single points of a molecule in VASP, in rev-vdW-DF2, optB88-vdW, BEEF-vdW (2 atoms): 206 s on 8 vCPUs (AMD EPYC).", "single points of a molecule in VASP, in r²SCAN+rVV10 (2 atoms): 183 s on 8 vCPUs (AMD EPYC).", "search over packings with the learned potential PET-MAD-S and D3 (144 atoms): 876 s on 32 vCPUs (Intel Xeon).", "rev-vdW-DF2 relaxation in VASP, with the learned potential PET-MAD-S choosing the steps, 12 runs (74 to 144 atoms): 7,449 to 35,323 s each on 32 vCPUs (AMD EPYC, Intel Xeon).", "rev-vdW-DF2 relaxation in VASP, with the learned potential PET-MAD-S choosing the steps, 7 runs (16 to 28 atoms): 1,618 to 11,670 s each on 16 vCPUs (AMD EPYC).", "single points in VASP, in rev-vdW-DF2, optB88-vdW, BEEF-vdW, with spin, 8 runs (16 to 144 atoms): 1,749 to 14,900 s each on 32 vCPUs (AMD EPYC, Intel Xeon).", "single points in VASP, in r²SCAN+rVV10, with spin, 6 runs (16 to 144 atoms): 3,534 to 24,940 s each on 32 vCPUs (AMD EPYC, Intel Xeon).", "search over packings with the learned potential PET-MAD-S and D3, 2 runs (74 to 78 atoms): 342 to 472 s each on 16 vCPUs (AMD EPYC)."]}